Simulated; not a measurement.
{"formula": "Ba3In2TeO9", "space_group": "Immm", "property": "orbital make-up of the electronic states", "method": {"name": "r²SCAN, with Löwdin's projections of the states", "program": "our DFT code", "known_error": "In our tests on 61 crystals, our DFT code and VASP agreed within 0.05 eV on a centre and 1 point on a share nine times in ten, but another choice of orbitals often changes a share by 10 to 60% of itself, and typically moves a centre by 0.1 eV, or by 0.3 for an early metal's d and 0.7 for a metal's p."}, "notes": ["Our DFT code projects the states on free atoms' orbitals, made orthogonal by Löwdin's method, and our own script averages over energy, so counts and shares are approximate.", "A shell's centre is the mean energy of the middle 80% of its filled states, over all its element's atoms, and its marks are the means around their 10% and 90% points. Its count includes its share of the bonds, so a formally empty shell has one too.", "What a shell has below the lowest energy that is counted, as in the 2s bands of N, O and F, is left out, so its count can be short.", "Energies are from the valence-band top, and states are counted down to −12 eV, or −17 for Ba 5p, In 5s and Te 5s. A shell may have gaps between its marks, so its centre is a mean and needn't be a level. Weight in a distant band can pull a mark far out, and the centre too.", "The shares of the highest filled and the lowest empty state are means over any states that are degenerate with them. Those within 0.3 eV can differ, since a flatter band nearby can outweigh that state.", "The rest of the states lies in shells that aren't named, such as most elements' outer s, or in no orbital, as between the atoms. Most metals' empty p shells aren't projected on, so their neighbours' counts and shares take in part of that weight.", "The empty d shell of Ba is projected on for the shares, and not for the counts.", "The d shell of Ba is wide enough to take in part of the neighbours' states, so its weight in the filled states can be too high.", "These states are calculated without spin–orbit coupling, which would split Ba 5p, In 5p and Te 5p.", "The remaining notes are on the crystal's structure and ground state.", "The gap of an oxide of Zn, Cd, In or tetravalent Sn in r²SCAN is often half the real one."], "structure": {"cell": {"a": 5.899, "b": 8.343, "c": 17.714}, "sites": [["Ba", "4g", 0, 0.2367, 0], ["Ba", "8l", 0, 0.2575, 0.3388], ["In", "2b", 0, 0.5, 0.5], ["In", "2c", 0.5, 0.5, 0], ["In", "4i", 0, 0, 0.1688], ["Te", "4j", 0.5, 0, 0.3321], ["O", "4h", 0, 0.2411, 0.5], ["O", "8l", 0, 0.2684, 0.1704], ["O", "8m", 0.2494, 0, 0.0868], ["O", "8m", 0.2647, 0, 0.2551], ["O", "8m", 0.2694, 0, 0.4091]], "relaxed_in": "r²SCAN", "starting_structure": "a guess, made by putting other elements into another crystal's structure, and relaxing or resizing it with learned potentials"}, "values": {"filled_shells": {"Ba 5p": {"electrons_per_atom": 5.9, "centre_eV": -10.83, "lower_mark_eV": -11.1, "upper_mark_eV": -10.0}, "In 5s": {"electrons_per_atom": 0.5, "centre_eV": -5.46, "lower_mark_eV": -8.3, "upper_mark_eV": -2.7}, "In 5p": {"electrons_per_atom": 0.8, "centre_eV": -3.86, "lower_mark_eV": -9.1, "upper_mark_eV": -1.5}, "Te 5s": {"electrons_per_atom": 0.7, "centre_eV": -9.8, "lower_mark_eV": -11.5, "upper_mark_eV": -8.5}, "Te 5p": {"electrons_per_atom": 1.2, "centre_eV": -5.81, "lower_mark_eV": -6.8, "upper_mark_eV": -3.7}, "O 2p": {"electrons_per_atom": 5.1, "centre_eV": -2.16, "lower_mark_eV": -5.3, "upper_mark_eV": -0.8}}, "shares_within_0.3_eV_of_the_valence_band_top_percent": {"O 2p": 93, "Ba 5d": 1, "In 5p": 1, "the rest": 4}, "shares_within_0.3_eV_of_the_conduction_band_bottom_percent": {"In 5s": 34, "O 2p": 20, "Te 5s": 18, "In 5p": 2, "the rest": 26}, "shares_of_the_highest_filled_state_percent": {"O 2p": 94, "Ba 5d": 1, "the rest": 5}, "shares_of_the_lowest_empty_state_percent": {"In 5s": 36, "Te 5s": 18, "O 2p": 15, "In 5p": 1, "the rest": 29}}, "ground_state": {"method": "r²SCAN", "program": "our DFT code", "energy_above_hull_meV_per_atom": 0, "magnetic_order": "none"}, "notes_on_the_results": {"notes": ["The highest energy at which Ba 5p holds most of the states is −10.56 eV, and the next band begins 0.35 eV above that."]}, "run_times": {"this_property": ["Our DFT code, r²SCAN single point with density of states, 2 runs (30 atoms, 5×5×5 k-mesh, 10×10×10 k-mesh for the density of states): 1.9 to 3.0 min each on 16 vCPUs (AMD EPYC).", "Of these, the runs added for the analysis of the shells (methods run: r²SCAN) used 48 vCPU-minutes.", "Of these, the runs added for the analysis of the band edges (methods run: r²SCAN) used 30 vCPU-minutes.", "A calculation may also rest on runs that weren't added for it."]}}